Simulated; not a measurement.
{"series": "Thermal ALD on Mo(110) from Mo(CH2CHCH2)4", "what_changes": "the co-reactant", "about": "These values are gathered from the members' own records, and the series may have further members that aren't given here. A pair of members is compared in the methods that have both. The methods disagree on it if two put it in opposite orders, each by more than any stated margin, and it's otherwise too close to tell if one is within that margin. Signs are counted likewise. A percentage is null where the mean size is within the margin. Agreement between methods doesn't show that they're right.", "quantities": [{"quantity": "the lowest temperature at which the film grows, limited or not, in K", "methods_and_checks": ["Our own mean-field simulations of thermal ALD on one face of the film, every 25 °C from 50 to 650 °C, with rate constants from plane-wave DFT: rev-vdW-DF2's structures and vibrations, and each functional's single points. Doses are 10 Pa of the precursor for 2 s and 100 Pa of each co-reactant for 10 s. optB88-vdW is close kin to rev-vdW-DF2, and RPBE has no dispersion, which can give a molecule a false barrier to landing. The model has only the film's own surface and buries free carbon only where a quantity says so, so it can miss the decomposition that ends a real window. It assumes that by-products never return, so that an uphill cycle can run, that a dose of Si or B limits itself, and that just one layer of a compound film can react in a cycle, and mixes freely. It also assumes that H and a co-reactant's own species don't crowd the precursor's, though in DFT's layers they do. Many windows rest on that, so a note gives rev-vdW-DF2's value with shared crowding where it differs. Each cycle has its own list of steps, whose choice can change a carbon-bearing precursor's growth hundreds of times, and decide whether there is any. A full layer can jam, since a step's products need their whole size in it, which can give a false lack of growth. Growth can be very sensitive to those sizes: making one residue 7% smaller cut one cycle's a hundredfold, and giving fragments that differ only in H their own sizes, in place of one, moved some onsets by over 200 K, in several functionals alike. Growth counts as the film's where it's near its composition, the precursor doesn't go on depositing with its residues, and no one foreign solid stays favoured, with over one atom a nm² of its foreign elements on the face, through all the doses (in unlimited growth, the precursor's) of the last cycle, or of most of the last ones where they swing. One usually is after some dose, so a real film may be impure. Growth doesn't count as self-limited where a longer dose of the precursor, or of a co-reactant with Al or Zn, was found to raise the deposit steeply, to several layers. All four functionals put every checked deposition from a halide, a carbonyl or RuO4 too far uphill, by about half of its enthalpy's mean size, so a lack of growth, or etching, may be false even where they agree. This model missed our pass mark against published processes (70% of each outcome right, and temperatures within 50 K, better than guessing their median and 75% in order). So did an earlier version, whose cases guided its changes. It ran at its own doses, on flat faces, and is fitted to no case, but wasn't built blind to any. Growth counted, self-limited or not, at any temperature that the paper tried, unless one foreign solid stayed favoured. The figures are rev-vdW-DF2's. Its new cases are too few for a pass. Of 6 processes that grew the metal, it grew it in 3, but all of those are just old cases with one more dose. In 6 that grew an oxide or a nitride, it grew no metal, but nothing else either. For 7 precursors, its temperatures of decomposition were a mean 219 K from the published ones (42% of the absolute temperature; +162 K with its sign), or 120 K (23%; +40 K) if their carbon can become graphite, against 85 K for guessing their median. Many of the published ones are only upper bounds, and one is disputed. On the old cases, which are no test of the changes, it grew the metal in 19 of the 24 that did (RPBE in 4, and rev-vdW-DF2 in 2 if every adsorbate crowds every other), and wrongly in 3 of the 11 that didn't. It was off by 78 K (16%; +58 K) in 18 lowest reported temperatures of growth, against 47 K for guessing, and by 267 K (50%; +255 K) in 8 of decomposition, or 126 K (24%; +37 K) with graphite, against 86 K. Temperatures outside 50 to 650 °C count as those ends, and without graphite 9 of the 15 precursors didn't decompose below 650 °C. Most of the processes that grew the metal burn the ligands of Ru, Rh or Ir, and none confirms the model's growth from a chloride, or of a silicide or an aluminide. The model also missed our pass mark on published processes for Co, Cu, Ni, Pt, W and four nitrides, with no silicide or aluminide among them. They were listed beforehand, but the model was then changed after runs on closely related cycles, and a few weren't calculated. In rev-vdW-DF2 it grew the metal in 13 of 15 that did (7 if every adsorbate crowds every other, and 4 in RPBE), though two of those were only a Cu precursor's own decomposition. The count stayed at 13 until more of nitrogen's steps were added, which made it 14, but that came after these results had been seen, so the gain is no test. It grew the metal in just 2 of 12 more that had been set aside as poorer tests. It grew a conducting nitride in 2 of 10 that did, and only from 450 °C. Of 28 that gave an oxide, another nitride or nothing, it wrongly grew the conductor in 11 (4 with that crowding), and nothing in 14. With O₂ or O₃ as the only co-reactant, all 12 processes of Co, Cu, Ni and W really gave oxides, but it gave the metal in 7. It was off by a mean 122 K (23% of the absolute temperature; +89 K with its sign) in 11 lowest reported temperatures of growth, most of all on the nitrides, against 79 K for guessing their median. In 11 temperatures of decomposition, many only bounds and none on Cu or Ni, it was off by 264 K (51%; +264 K), or 135 K (26%; +84 K) with graphite, against 66 K. Those figures count as 650 °C the 2 that didn't grow below that, and the 7 that didn't decompose (1 with graphite)."], "members": [{"member": "(CH3)2NNH2", "note": "None up to 923 K in rev-vdW-DF2, r²SCAN+rVV10, optB88-vdW and RPBE. As the precursor lands, a ligand already lets go of much of its hold on the metal, so its binding includes that, and its first barriers aren't those of the whole molecule. Whether a search finds such a form is partly chance, and can make similar precursors' binding differ by over 2 eV. The precursor's carbon has no sink in the model's main runs, so any that stays shuts the face, and limits the growth by assumption. A lack of deposition by the precursor alone, or a window's upper end, is therefore no sign that it's stable. In the other limit, if its carbon can also become graphite with no barrier, which may be too easy, the precursor alone first goes on depositing at 225 °C in rev-vdW-DF2. Only bare C atoms and chains become graphite, so any other fragments can jam the face, and delay that by over 100 K. Near or below the simulated amounts of C*, DFT's layers rebuild the face or react, so their saturation is unsure, and a real face may go on reacting."}, {"member": "(CH3)3CNH2", "note": "None up to 923 K in rev-vdW-DF2, r²SCAN+rVV10, optB88-vdW and RPBE. As the precursor lands, a ligand already lets go of much of its hold on the metal, so its binding includes that, and its first barriers aren't those of the whole molecule. Whether a search finds such a form is partly chance, and can make similar precursors' binding differ by over 2 eV. The precursor's carbon has no sink in the model's main runs, so any that stays shuts the face, and limits the growth by assumption. A lack of deposition by the precursor alone, or a window's upper end, is therefore no sign that it's stable. In the other limit, if its carbon can also become graphite with no barrier, which may be too easy, the precursor alone first goes on depositing at 225 °C in rev-vdW-DF2. Only bare C atoms and chains become graphite, so any other fragments can jam the face, and delay that by over 100 K."}, {"member": "CH3CH(CH3)OH", "note": "None up to 923 K in rev-vdW-DF2, r²SCAN+rVV10, optB88-vdW and RPBE. As the precursor lands, a ligand already lets go of much of its hold on the metal, so its binding includes that, and its first barriers aren't those of the whole molecule. Whether a search finds such a form is partly chance, and can make similar precursors' binding differ by over 2 eV. The precursor's carbon has no sink in the model's main runs, so any that stays shuts the face, and limits the growth by assumption. A lack of deposition by the precursor alone, or a window's upper end, is therefore no sign that it's stable. In the other limit, if its carbon can also become graphite with no barrier, which may be too easy, the precursor alone first goes on depositing at 225 °C in rev-vdW-DF2. Only bare C atoms and chains become graphite, so any other fragments can jam the face, and delay that by over 100 K."}, {"member": "CH3CH2I and then H2", "note": "None up to 923 K in rev-vdW-DF2, r²SCAN+rVV10, optB88-vdW and RPBE. The cycles already deposit from 848 K in RPBE (solid Mo2C), and only the favouring of that solid keeps this from counting. How much of it would form wasn't calculated. As the precursor lands, a ligand already lets go of much of its hold on the metal, so its binding includes that, and its first barriers aren't those of the whole molecule. Whether a search finds such a form is partly chance, and can make similar precursors' binding differ by over 2 eV. The precursor's carbon has no sink in the model's main runs, so any that stays shuts the face, and limits the growth by assumption. A lack of deposition by the precursor alone, or a window's upper end, is therefore no sign that it's stable. In the other limit, if its carbon can also become graphite with no barrier, which may be too easy, the precursor alone first goes on depositing at 225 °C in rev-vdW-DF2. Only bare C atoms and chains become graphite, so any other fragments can jam the face, and delay that by over 100 K."}, {"member": "CH3CH2OH", "note": "None up to 923 K in rev-vdW-DF2, r²SCAN+rVV10, optB88-vdW and RPBE. As the precursor lands, a ligand already lets go of much of its hold on the metal, so its binding includes that, and its first barriers aren't those of the whole molecule. Whether a search finds such a form is partly chance, and can make similar precursors' binding differ by over 2 eV. The precursor's carbon has no sink in the model's main runs, so any that stays shuts the face, and limits the growth by assumption. A lack of deposition by the precursor alone, or a window's upper end, is therefore no sign that it's stable. In the other limit, if its carbon can also become graphite with no barrier, which may be too easy, the precursor alone first goes on depositing at 225 °C in rev-vdW-DF2. Only bare C atoms and chains become graphite, so any other fragments can jam the face, and delay that by over 100 K."}, {"member": "CH3OH", "note": "None up to 923 K in rev-vdW-DF2, r²SCAN+rVV10, optB88-vdW and RPBE. As the precursor lands, a ligand already lets go of much of its hold on the metal, so its binding includes that, and its first barriers aren't those of the whole molecule. Whether a search finds such a form is partly chance, and can make similar precursors' binding differ by over 2 eV. The precursor's carbon has no sink in the model's main runs, so any that stays shuts the face, and limits the growth by assumption. A lack of deposition by the precursor alone, or a window's upper end, is therefore no sign that it's stable. In the other limit, if its carbon can also become graphite with no barrier, which may be too easy, the precursor alone first goes on depositing at 225 °C in rev-vdW-DF2. Only bare C atoms and chains become graphite, so any other fragments can jam the face, and delay that by over 100 K. Near or below the simulated amounts of C*, DFT's layers rebuild the face or react, so their saturation is unsure, and a real face may go on reacting."}, {"member": "H2", "note": "None up to 923 K in rev-vdW-DF2, r²SCAN+rVV10, optB88-vdW and RPBE. The cycles already deposit from 848 K in RPBE (solid Mo2C), and only the favouring of that solid keeps this from counting. How much of it would form wasn't calculated. As the precursor lands, a ligand already lets go of much of its hold on the metal, so its binding includes that, and its first barriers aren't those of the whole molecule. Whether a search finds such a form is partly chance, and can make similar precursors' binding differ by over 2 eV. The precursor's carbon has no sink in the model's main runs, so any that stays shuts the face, and limits the growth by assumption. A lack of deposition by the precursor alone, or a window's upper end, is therefore no sign that it's stable. In the other limit, if its carbon can also become graphite with no barrier, which may be too easy, the precursor alone first goes on depositing at 225 °C in rev-vdW-DF2. Only bare C atoms and chains become graphite, so any other fragments can jam the face, and delay that by over 100 K."}, {"member": "H2O", "note": "With shared crowding, none. The cycles already deposit from 648 K in rev-vdW-DF2 (solid MoC), 673 K in r²SCAN+rVV10 (solid MoC), 648 K in optB88-vdW (solid MoC) and 698 K in RPBE (solid Mo2C), and only the favouring of that solid keeps this from counting. How much of it would form wasn't calculated. As the precursor lands, a ligand already lets go of much of its hold on the metal, so its binding includes that, and its first barriers aren't those of the whole molecule. Whether a search finds such a form is partly chance, and can make similar precursors' binding differ by over 2 eV. The precursor's carbon has no sink in the model's main runs, so any that stays shuts the face, and limits the growth by assumption. A lack of deposition by the precursor alone, or a window's upper end, is therefore no sign that it's stable. In the other limit, if its carbon can also become graphite with no barrier, which may be too easy, the precursor alone first goes on depositing at 225 °C in rev-vdW-DF2. Only bare C atoms and chains become graphite, so any other fragments can jam the face, and delay that by over 100 K. Near or below the simulated amounts of O*, DFT's layers rebuild the face or react, so their saturation is unsure, and a real face may go on reacting.", "rev-vdW-DF2": 723.0, "r²SCAN+rVV10": 748.0, "optB88-vdW": 723.0, "RPBE": 798.0}, {"member": "H2O2", "note": "With shared crowding, none. At 400 °C rev-vdW-DF2 favours solid C after Mo(CH2CHCH2)4, by 0.46 eV an atom; and MoO2 after H2O2, by 1.44 eV an atom. The model keeps such atoms on top, for another dose to remove, so a real film may be less pure, or that solid. As the precursor lands, a ligand already lets go of much of its hold on the metal, so its binding includes that, and its first barriers aren't those of the whole molecule. Whether a search finds such a form is partly chance, and can make similar precursors' binding differ by over 2 eV. The precursor's carbon has no sink in the model's main runs, so any that stays shuts the face, and limits the growth by assumption. A lack of deposition by the precursor alone, or a window's upper end, is therefore no sign that it's stable. In the other limit, if its carbon can also become graphite with no barrier, which may be too easy, the precursor alone first goes on depositing at 225 °C in rev-vdW-DF2. Only bare C atoms and chains become graphite, so any other fragments can jam the face, and delay that by over 100 K. Near or below the simulated amounts of O*, DFT's layers rebuild the face or react, so their saturation is unsure, and a real face may go on reacting.", "rev-vdW-DF2": 673.0, "r²SCAN+rVV10": 723.0, "optB88-vdW": 673.0, "RPBE": 623.0}, {"member": "HCHO", "note": "None up to 923 K in rev-vdW-DF2, r²SCAN+rVV10, optB88-vdW and RPBE. The cycles already deposit from 773 K in rev-vdW-DF2 (solid C), 848 K in r²SCAN+rVV10 (solid C) and 773 K in optB88-vdW (solid C), and only the favouring of that solid keeps this from counting. How much of it would form wasn't calculated. As the precursor lands, a ligand already lets go of much of its hold on the metal, so its binding includes that, and its first barriers aren't those of the whole molecule. Whether a search finds such a form is partly chance, and can make similar precursors' binding differ by over 2 eV. The precursor's carbon has no sink in the model's main runs, so any that stays shuts the face, and limits the growth by assumption. A lack of deposition by the precursor alone, or a window's upper end, is therefore no sign that it's stable. In the other limit, if its carbon can also become graphite with no barrier, which may be too easy, the precursor alone first goes on depositing at 325 °C in rev-vdW-DF2. Only bare C atoms and chains become graphite, so any other fragments can jam the face, and delay that by over 100 K. In rev-vdW-DF2, r²SCAN+rVV10 and optB88-vdW the equations couldn't be integrated at some temperatures up to 400 °C, which count as giving no growth. Near or below the simulated amounts of O*, DFT's layers rebuild the face or react, so their saturation is unsure, and a real face may go on reacting."}, {"member": "HCOOH", "note": "With shared crowding, none. The cycles already deposit from 548 K in r²SCAN+rVV10 (solid MoC) and 623 K in RPBE (solid Mo2C), and only the favouring of that solid keeps this from counting. How much of it would form wasn't calculated. At 400 °C rev-vdW-DF2 favours solid C after Mo(CH2CHCH2)4, by 0.47 eV an atom; and MoO2 after HCOOH, by 0.63 eV an atom. The model keeps such atoms on top, for another dose to remove, so a real film may be less pure, or that solid. As the precursor lands, a ligand already lets go of much of its hold on the metal, so its binding includes that, and its first barriers aren't those of the whole molecule. Whether a search finds such a form is partly chance, and can make similar precursors' binding differ by over 2 eV. The precursor's carbon has no sink in the model's main runs, so any that stays shuts the face, and limits the growth by assumption. A lack of deposition by the precursor alone, or a window's upper end, is therefore no sign that it's stable. In the other limit, if its carbon can also become graphite with no barrier, which may be too easy, the precursor alone first goes on depositing at 225 °C in rev-vdW-DF2. Only bare C atoms and chains become graphite, so any other fragments can jam the face, and delay that by over 100 K. At 375 °C in rev-vdW-DF2; 400 °C in optB88-vdW, where no growth is given, Mo starts to deposit within 200 more cycles, though perhaps not as the pure film. A functional was run so long at one temperature at most, so growth may start late at others too. Near or below the simulated amounts of O*, DFT's layers rebuild the face or react, so their saturation is unsure, and a real face may go on reacting.", "rev-vdW-DF2": 673.0, "r²SCAN+rVV10": 673.0, "optB88-vdW": 748.0, "RPBE": 648.0}, {"member": "HI and then H2", "note": "None up to 923 K in rev-vdW-DF2, r²SCAN+rVV10, optB88-vdW and RPBE. The cycles already deposit from 848 K in RPBE (solid Mo2C), and only the favouring of that solid keeps this from counting. How much of it would form wasn't calculated. As the precursor lands, a ligand already lets go of much of its hold on the metal, so its binding includes that, and its first barriers aren't those of the whole molecule. Whether a search finds such a form is partly chance, and can make similar precursors' binding differ by over 2 eV. The precursor's carbon has no sink in the model's main runs, so any that stays shuts the face, and limits the growth by assumption. A lack of deposition by the precursor alone, or a window's upper end, is therefore no sign that it's stable. In the other limit, if its carbon can also become graphite with no barrier, which may be too easy, the precursor alone first goes on depositing at 225 °C in rev-vdW-DF2. Only bare C atoms and chains become graphite, so any other fragments can jam the face, and delay that by over 100 K."}, {"member": "N2H4", "note": "None up to 923 K in rev-vdW-DF2, r²SCAN+rVV10, optB88-vdW and RPBE. With shared crowding, 873 K. The cycles already deposit from 698 K in rev-vdW-DF2 (solid C), 748 K in r²SCAN+rVV10 (solid MoC), 698 K in optB88-vdW (solid C) and 823 K in RPBE (solid Mo2C), and only the favouring of that solid keeps this from counting. How much of it would form wasn't calculated. As the precursor lands, a ligand already lets go of much of its hold on the metal, so its binding includes that, and its first barriers aren't those of the whole molecule. Whether a search finds such a form is partly chance, and can make similar precursors' binding differ by over 2 eV. The precursor's carbon has no sink in the model's main runs, so any that stays shuts the face, and limits the growth by assumption. A lack of deposition by the precursor alone, or a window's upper end, is therefore no sign that it's stable. In the other limit, if its carbon can also become graphite with no barrier, which may be too easy, the precursor alone first goes on depositing at 225 °C in rev-vdW-DF2. Only bare C atoms and chains become graphite, so any other fragments can jam the face, and delay that by over 100 K. Near or below the simulated amounts of CN*, NH* and N*, DFT's layers rebuild the face or react, so their saturation is unsure, and a real face may go on reacting."}, {"member": "N2O", "note": "With shared crowding, none. At 400 °C rev-vdW-DF2 favours solid C after Mo(CH2CHCH2)4, by 0.46 eV an atom; and MoO2 after N2O, by 1.63 eV an atom. The model keeps such atoms on top, for another dose to remove, so a real film may be less pure, or that solid. As the precursor lands, a ligand already lets go of much of its hold on the metal, so its binding includes that, and its first barriers aren't those of the whole molecule. Whether a search finds such a form is partly chance, and can make similar precursors' binding differ by over 2 eV. The precursor's carbon has no sink in the model's main runs, so any that stays shuts the face, and limits the growth by assumption. A lack of deposition by the precursor alone, or a window's upper end, is therefore no sign that it's stable. In the other limit, if its carbon can also become graphite with no barrier, which may be too easy, the precursor alone first goes on depositing at 225 °C in rev-vdW-DF2. Only bare C atoms and chains become graphite, so any other fragments can jam the face, and delay that by over 100 K. Near or below the simulated amounts of O*, DFT's layers rebuild the face or react, so their saturation is unsure, and a real face may go on reacting.", "rev-vdW-DF2": 673.0, "r²SCAN+rVV10": 723.0, "optB88-vdW": 673.0, "RPBE": 623.0}, {"member": "NH3", "note": "None up to 923 K in rev-vdW-DF2, r²SCAN+rVV10, optB88-vdW and RPBE. The cycles already deposit from 898 K in optB88-vdW (solid MoC), and only the favouring of that solid keeps this from counting. How much of it would form wasn't calculated. As the precursor lands, a ligand already lets go of much of its hold on the metal, so its binding includes that, and its first barriers aren't those of the whole molecule. Whether a search finds such a form is partly chance, and can make similar precursors' binding differ by over 2 eV. The precursor's carbon has no sink in the model's main runs, so any that stays shuts the face, and limits the growth by assumption. A lack of deposition by the precursor alone, or a window's upper end, is therefore no sign that it's stable. In the other limit, if its carbon can also become graphite with no barrier, which may be too easy, the precursor alone first goes on depositing at 225 °C in rev-vdW-DF2. Only bare C atoms and chains become graphite, so any other fragments can jam the face, and delay that by over 100 K."}, {"member": "NH3 and then H2", "note": "None up to 923 K in rev-vdW-DF2, r²SCAN+rVV10, optB88-vdW and RPBE. The cycles already deposit from 923 K in rev-vdW-DF2 (solid MoC), 898 K in optB88-vdW (solid MoC) and 823 K in RPBE (solid Mo2C), and only the favouring of that solid keeps this from counting. How much of it would form wasn't calculated. As the precursor lands, a ligand already lets go of much of its hold on the metal, so its binding includes that, and its first barriers aren't those of the whole molecule. Whether a search finds such a form is partly chance, and can make similar precursors' binding differ by over 2 eV. The precursor's carbon has no sink in the model's main runs, so any that stays shuts the face, and limits the growth by assumption. A lack of deposition by the precursor alone, or a window's upper end, is therefore no sign that it's stable. In the other limit, if its carbon can also become graphite with no barrier, which may be too easy, the precursor alone first goes on depositing at 225 °C in rev-vdW-DF2. Only bare C atoms and chains become graphite, so any other fragments can jam the face, and delay that by over 100 K."}, {"member": "O2", "note": "With shared crowding, none. At 400 °C rev-vdW-DF2 favours solid C after Mo(CH2CHCH2)4, by 0.46 eV an atom; and MoO2 after O2, by 1.51 eV an atom. The model keeps such atoms on top, for another dose to remove, so a real film may be less pure, or that solid. With O2 or O3 alone, all 12 checked published processes of Co, Cu, Ni and W gave oxides, which can't grow in these cycles, so the growth of metallic Mo is probably false. As the precursor lands, a ligand already lets go of much of its hold on the metal, so its binding includes that, and its first barriers aren't those of the whole molecule. Whether a search finds such a form is partly chance, and can make similar precursors' binding differ by over 2 eV. The precursor's carbon has no sink in the model's main runs, so any that stays shuts the face, and limits the growth by assumption. A lack of deposition by the precursor alone, or a window's upper end, is therefore no sign that it's stable. In the other limit, if its carbon can also become graphite with no barrier, which may be too easy, the precursor alone first goes on depositing at 225 °C in rev-vdW-DF2. Only bare C atoms and chains become graphite, so any other fragments can jam the face, and delay that by over 100 K. Near or below the simulated amounts of O*, DFT's layers rebuild the face or react, so their saturation is unsure, and a real face may go on reacting.", "rev-vdW-DF2": 673.0, "r²SCAN+rVV10": 723.0, "optB88-vdW": 673.0, "RPBE": 623.0}, {"member": "O2 and then CH3OH", "note": "With shared crowding, none. At 450 °C rev-vdW-DF2 favours solid C after Mo(CH2CHCH2)4, by 0.47 eV an atom; and MoO2 after O2, by 1.47 eV an atom; and MoC after CH3OH, by 0.33 eV an atom. The model keeps such atoms on top, for another dose to remove, so a real film may be less pure, or that solid. As the precursor lands, a ligand already lets go of much of its hold on the metal, so its binding includes that, and its first barriers aren't those of the whole molecule. Whether a search finds such a form is partly chance, and can make similar precursors' binding differ by over 2 eV. The precursor's carbon has no sink in the model's main runs, so any that stays shuts the face, and limits the growth by assumption. A lack of deposition by the precursor alone, or a window's upper end, is therefore no sign that it's stable. In the other limit, if its carbon can also become graphite with no barrier, which may be too easy, the precursor alone first goes on depositing at 225 °C in rev-vdW-DF2. Only bare C atoms and chains become graphite, so any other fragments can jam the face, and delay that by over 100 K. Near or below the simulated amounts of O*, DFT's layers rebuild the face or react, so their saturation is unsure, and a real face may go on reacting.", "rev-vdW-DF2": 723.0, "r²SCAN+rVV10": 823.0, "optB88-vdW": 698.0, "RPBE": 548.0}, {"member": "O2 and then H2", "note": "With shared crowding, none. The cycles already deposit from 623 K in optB88-vdW (solid MoO2), and only the favouring of that solid keeps this from counting. How much of it would form wasn't calculated. At 375 °C rev-vdW-DF2 favours solid C after Mo(CH2CHCH2)4, by 0.47 eV an atom; and MoO2 after O2, by 1.53 eV an atom; and MoO2 after H2, by 0.13 eV an atom. The model keeps such atoms on top, for another dose to remove, so a real film may be less pure, or that solid. As the precursor lands, a ligand already lets go of much of its hold on the metal, so its binding includes that, and its first barriers aren't those of the whole molecule. Whether a search finds such a form is partly chance, and can make similar precursors' binding differ by over 2 eV. The precursor's carbon has no sink in the model's main runs, so any that stays shuts the face, and limits the growth by assumption. A lack of deposition by the precursor alone, or a window's upper end, is therefore no sign that it's stable. In the other limit, if its carbon can also become graphite with no barrier, which may be too easy, the precursor alone first goes on depositing at 225 °C in rev-vdW-DF2. Only bare C atoms and chains become graphite, so any other fragments can jam the face, and delay that by over 100 K. Near or below the simulated amounts of O*, DFT's layers rebuild the face or react, so their saturation is unsure, and a real face may go on reacting.", "rev-vdW-DF2": 598.0, "r²SCAN+rVV10": 623.0, "optB88-vdW": 648.0, "RPBE": 598.0}, {"member": "O2 and then NH3", "note": "With shared crowding, none. At 400 °C rev-vdW-DF2 favours solid C after Mo(CH2CHCH2)4, by 0.46 eV an atom; and MoO2 after O2, by 1.51 eV an atom; and MoO2 after NH3, by 1.24 eV an atom. The model keeps such atoms on top, for another dose to remove, so a real film may be less pure, or that solid. As the precursor lands, a ligand already lets go of much of its hold on the metal, so its binding includes that, and its first barriers aren't those of the whole molecule. Whether a search finds such a form is partly chance, and can make similar precursors' binding differ by over 2 eV. The precursor's carbon has no sink in the model's main runs, so any that stays shuts the face, and limits the growth by assumption. A lack of deposition by the precursor alone, or a window's upper end, is therefore no sign that it's stable. In the other limit, if its carbon can also become graphite with no barrier, which may be too easy, the precursor alone first goes on depositing at 225 °C in rev-vdW-DF2. Only bare C atoms and chains become graphite, so any other fragments can jam the face, and delay that by over 100 K. Near or below the simulated amounts of O*, DFT's layers rebuild the face or react, so their saturation is unsure, and a real face may go on reacting.", "rev-vdW-DF2": 673.0, "r²SCAN+rVV10": 723.0, "optB88-vdW": 673.0, "RPBE": 623.0}, {"member": "O3", "note": "With shared crowding, none. At 400 °C rev-vdW-DF2 favours solid C after Mo(CH2CHCH2)4, by 0.46 eV an atom; and MoO2 after O3, by 1.65 eV an atom. The model keeps such atoms on top, for another dose to remove, so a real film may be less pure, or that solid. With O2 or O3 alone, all 12 checked published processes of Co, Cu, Ni and W gave oxides, which can't grow in these cycles, so the growth of metallic Mo is probably false. As the precursor lands, a ligand already lets go of much of its hold on the metal, so its binding includes that, and its first barriers aren't those of the whole molecule. Whether a search finds such a form is partly chance, and can make similar precursors' binding differ by over 2 eV. The precursor's carbon has no sink in the model's main runs, so any that stays shuts the face, and limits the growth by assumption. A lack of deposition by the precursor alone, or a window's upper end, is therefore no sign that it's stable. In the other limit, if its carbon can also become graphite with no barrier, which may be too easy, the precursor alone first goes on depositing at 225 °C in rev-vdW-DF2. Only bare C atoms and chains become graphite, so any other fragments can jam the face, and delay that by over 100 K. Near or below the simulated amounts of O*, DFT's layers rebuild the face or react, so their saturation is unsure, and a real face may go on reacting.", "rev-vdW-DF2": 673.0, "r²SCAN+rVV10": 723.0, "optB88-vdW": 673.0, "RPBE": 623.0}, {"member": "O3 and then H2", "note": "With shared crowding, none. The cycles already deposit from 623 K in optB88-vdW (solid MoO2), and only the favouring of that solid keeps this from counting. How much of it would form wasn't calculated. At 375 °C rev-vdW-DF2 favours solid C after Mo(CH2CHCH2)4, by 0.47 eV an atom; and MoO2 after O3, by 1.67 eV an atom; and MoO2 after H2, by 0.13 eV an atom. The model keeps such atoms on top, for another dose to remove, so a real film may be less pure, or that solid. As the precursor lands, a ligand already lets go of much of its hold on the metal, so its binding includes that, and its first barriers aren't those of the whole molecule. Whether a search finds such a form is partly chance, and can make similar precursors' binding differ by over 2 eV. The precursor's carbon has no sink in the model's main runs, so any that stays shuts the face, and limits the growth by assumption. A lack of deposition by the precursor alone, or a window's upper end, is therefore no sign that it's stable. In the other limit, if its carbon can also become graphite with no barrier, which may be too easy, the precursor alone first goes on depositing at 225 °C in rev-vdW-DF2. Only bare C atoms and chains become graphite, so any other fragments can jam the face, and delay that by over 100 K. Near or below the simulated amounts of O*, DFT's layers rebuild the face or react, so their saturation is unsure, and a real face may go on reacting.", "rev-vdW-DF2": 598.0, "r²SCAN+rVV10": 623.0, "optB88-vdW": 648.0, "RPBE": 598.0}, {"member": "chd", "note": "None up to 923 K in rev-vdW-DF2, r²SCAN+rVV10, optB88-vdW and RPBE. As the precursor lands, a ligand already lets go of much of its hold on the metal, so its binding includes that, and its first barriers aren't those of the whole molecule. Whether a search finds such a form is partly chance, and can make similar precursors' binding differ by over 2 eV. The precursor's carbon has no sink in the model's main runs, so any that stays shuts the face, and limits the growth by assumption. A lack of deposition by the precursor alone, or a window's upper end, is therefore no sign that it's stable. In the other limit, if its carbon can also become graphite with no barrier, which may be too easy, the precursor alone first goes on depositing at 225 °C in rev-vdW-DF2. Only bare C atoms and chains become graphite, so any other fragments can jam the face, and delay that by over 100 K. In r²SCAN+rVV10 the equations couldn't be integrated at some temperatures up to 400 °C, which count as giving no growth."}], "agreement": {"margin": 25.0, "all methods but RPBE": {"on_each_member's_sign": {"agree": 10, "disagree": 0}, "on_each_pair's_order": {"agree": 6, "disagree": 6, "too_close_to_tell": 33}}, "all methods": {"on_each_member's_sign": {"agree": 10, "disagree": 0}, "on_each_pair's_order": {"agree": 4, "disagree": 14, "too_close_to_tell": 27}}, "r²SCAN+rVV10 against rev-vdW-DF2": {"on_each_member's_sign": {"agree": 10, "disagree": 0}, "on_each_pair's_order": {"agree": 23, "disagree": 0, "too_close_to_tell": 22}, "mean_difference": 42.5, "mean_absolute_difference_as_percent_of_the_mean_size": 6.4, "mean_absolute_difference_in_changes_between_members_as_percent_of_their_mean_size": 63.7}, "optB88-vdW against rev-vdW-DF2": {"on_each_member's_sign": {"agree": 10, "disagree": 0}, "on_each_pair's_order": {"agree": 11, "disagree": 1, "too_close_to_tell": 33}, "mean_difference": 15.0, "mean_absolute_difference_as_percent_of_the_mean_size": 3.0, "mean_absolute_difference_in_changes_between_members_as_percent_of_their_mean_size": 75.0}, "RPBE against rev-vdW-DF2": {"on_each_member's_sign": {"agree": 10, "disagree": 0}, "on_each_pair's_order": {"agree": 10, "disagree": 8, "too_close_to_tell": 27}, "mean_difference": -37.5, "mean_absolute_difference_as_percent_of_the_mean_size": 7.9, "mean_absolute_difference_in_changes_between_members_as_percent_of_their_mean_size": 146.2}}}, {"quantity": "the width of the film's window of self-limited growth up to 400 °C, in K (25 for each temperature in it)", "methods_and_checks": ["Our own mean-field simulations of thermal ALD on one face of the film, every 25 °C from 50 to 650 °C, with rate constants from plane-wave DFT: rev-vdW-DF2's structures and vibrations, and each functional's single points. Doses are 10 Pa of the precursor for 2 s and 100 Pa of each co-reactant for 10 s. optB88-vdW is close kin to rev-vdW-DF2, and RPBE has no dispersion, which can give a molecule a false barrier to landing. The model has only the film's own surface and buries free carbon only where a quantity says so, so it can miss the decomposition that ends a real window. It assumes that by-products never return, so that an uphill cycle can run, that a dose of Si or B limits itself, and that just one layer of a compound film can react in a cycle, and mixes freely. It also assumes that H and a co-reactant's own species don't crowd the precursor's, though in DFT's layers they do. Many windows rest on that, so a note gives rev-vdW-DF2's value with shared crowding where it differs. Each cycle has its own list of steps, whose choice can change a carbon-bearing precursor's growth hundreds of times, and decide whether there is any. A full layer can jam, since a step's products need their whole size in it, which can give a false lack of growth. Growth can be very sensitive to those sizes: making one residue 7% smaller cut one cycle's a hundredfold, and giving fragments that differ only in H their own sizes, in place of one, moved some onsets by over 200 K, in several functionals alike. Growth counts as the film's where it's near its composition, the precursor doesn't go on depositing with its residues, and no one foreign solid stays favoured, with over one atom a nm² of its foreign elements on the face, through all the doses (in unlimited growth, the precursor's) of the last cycle, or of most of the last ones where they swing. One usually is after some dose, so a real film may be impure. Growth doesn't count as self-limited where a longer dose of the precursor, or of a co-reactant with Al or Zn, was found to raise the deposit steeply, to several layers. All four functionals put every checked deposition from a halide, a carbonyl or RuO4 too far uphill, by about half of its enthalpy's mean size, so a lack of growth, or etching, may be false even where they agree. This model missed our pass mark against published processes (70% of each outcome right, and temperatures within 50 K, better than guessing their median and 75% in order). So did an earlier version, whose cases guided its changes. It ran at its own doses, on flat faces, and is fitted to no case, but wasn't built blind to any. Growth counted, self-limited or not, at any temperature that the paper tried, unless one foreign solid stayed favoured. The figures are rev-vdW-DF2's. Its new cases are too few for a pass. Of 6 processes that grew the metal, it grew it in 3, but all of those are just old cases with one more dose. In 6 that grew an oxide or a nitride, it grew no metal, but nothing else either. For 7 precursors, its temperatures of decomposition were a mean 219 K from the published ones (42% of the absolute temperature; +162 K with its sign), or 120 K (23%; +40 K) if their carbon can become graphite, against 85 K for guessing their median. Many of the published ones are only upper bounds, and one is disputed. On the old cases, which are no test of the changes, it grew the metal in 19 of the 24 that did (RPBE in 4, and rev-vdW-DF2 in 2 if every adsorbate crowds every other), and wrongly in 3 of the 11 that didn't. It was off by 78 K (16%; +58 K) in 18 lowest reported temperatures of growth, against 47 K for guessing, and by 267 K (50%; +255 K) in 8 of decomposition, or 126 K (24%; +37 K) with graphite, against 86 K. Temperatures outside 50 to 650 °C count as those ends, and without graphite 9 of the 15 precursors didn't decompose below 650 °C. Most of the processes that grew the metal burn the ligands of Ru, Rh or Ir, and none confirms the model's growth from a chloride, or of a silicide or an aluminide. The model also missed our pass mark on published processes for Co, Cu, Ni, Pt, W and four nitrides, with no silicide or aluminide among them. They were listed beforehand, but the model was then changed after runs on closely related cycles, and a few weren't calculated. In rev-vdW-DF2 it grew the metal in 13 of 15 that did (7 if every adsorbate crowds every other, and 4 in RPBE), though two of those were only a Cu precursor's own decomposition. The count stayed at 13 until more of nitrogen's steps were added, which made it 14, but that came after these results had been seen, so the gain is no test. It grew the metal in just 2 of 12 more that had been set aside as poorer tests. It grew a conducting nitride in 2 of 10 that did, and only from 450 °C. Of 28 that gave an oxide, another nitride or nothing, it wrongly grew the conductor in 11 (4 with that crowding), and nothing in 14. With O₂ or O₃ as the only co-reactant, all 12 processes of Co, Cu, Ni and W really gave oxides, but it gave the metal in 7. It was off by a mean 122 K (23% of the absolute temperature; +89 K with its sign) in 11 lowest reported temperatures of growth, most of all on the nitrides, against 79 K for guessing their median. In 11 temperatures of decomposition, many only bounds and none on Cu or Ni, it was off by 264 K (51%; +264 K), or 135 K (26%; +84 K) with graphite, against 66 K. Those figures count as 650 °C the 2 that didn't grow below that, and the 7 that didn't decompose (1 with graphite)."], "members": [{"member": "(CH3)2NNH2", "note": "As the precursor lands, a ligand already lets go of much of its hold on the metal, so its binding includes that, and its first barriers aren't those of the whole molecule. Whether a search finds such a form is partly chance, and can make similar precursors' binding differ by over 2 eV. The precursor's carbon has no sink in the model's main runs, so any that stays shuts the face, and limits the growth by assumption. A lack of deposition by the precursor alone, or a window's upper end, is therefore no sign that it's stable. In the other limit, if its carbon can also become graphite with no barrier, which may be too easy, the precursor alone first goes on depositing at 225 °C in rev-vdW-DF2. Only bare C atoms and chains become graphite, so any other fragments can jam the face, and delay that by over 100 K. Near or below the simulated amounts of C*, DFT's layers rebuild the face or react, so their saturation is unsure, and a real face may go on reacting.", "rev-vdW-DF2": 0.0, "r²SCAN+rVV10": 0.0, "optB88-vdW": 0.0, "RPBE": 0.0}, {"member": "(CH3)3CNH2", "note": "As the precursor lands, a ligand already lets go of much of its hold on the metal, so its binding includes that, and its first barriers aren't those of the whole molecule. Whether a search finds such a form is partly chance, and can make similar precursors' binding differ by over 2 eV. The precursor's carbon has no sink in the model's main runs, so any that stays shuts the face, and limits the growth by assumption. A lack of deposition by the precursor alone, or a window's upper end, is therefore no sign that it's stable. In the other limit, if its carbon can also become graphite with no barrier, which may be too easy, the precursor alone first goes on depositing at 225 °C in rev-vdW-DF2. Only bare C atoms and chains become graphite, so any other fragments can jam the face, and delay that by over 100 K.", "rev-vdW-DF2": 0.0, "r²SCAN+rVV10": 0.0, "optB88-vdW": 0.0, "RPBE": 0.0}, {"member": "CH3CH(CH3)OH", "note": "As the precursor lands, a ligand already lets go of much of its hold on the metal, so its binding includes that, and its first barriers aren't those of the whole molecule. Whether a search finds such a form is partly chance, and can make similar precursors' binding differ by over 2 eV. The precursor's carbon has no sink in the model's main runs, so any that stays shuts the face, and limits the growth by assumption. A lack of deposition by the precursor alone, or a window's upper end, is therefore no sign that it's stable. In the other limit, if its carbon can also become graphite with no barrier, which may be too easy, the precursor alone first goes on depositing at 225 °C in rev-vdW-DF2. Only bare C atoms and chains become graphite, so any other fragments can jam the face, and delay that by over 100 K.", "rev-vdW-DF2": 0.0, "r²SCAN+rVV10": 0.0, "optB88-vdW": 0.0, "RPBE": 0.0}, {"member": "CH3CH2I and then H2", "note": "As the precursor lands, a ligand already lets go of much of its hold on the metal, so its binding includes that, and its first barriers aren't those of the whole molecule. Whether a search finds such a form is partly chance, and can make similar precursors' binding differ by over 2 eV. The precursor's carbon has no sink in the model's main runs, so any that stays shuts the face, and limits the growth by assumption. A lack of deposition by the precursor alone, or a window's upper end, is therefore no sign that it's stable. In the other limit, if its carbon can also become graphite with no barrier, which may be too easy, the precursor alone first goes on depositing at 225 °C in rev-vdW-DF2. Only bare C atoms and chains become graphite, so any other fragments can jam the face, and delay that by over 100 K.", "rev-vdW-DF2": 0.0, "r²SCAN+rVV10": 0.0, "optB88-vdW": 0.0, "RPBE": 0.0}, {"member": "CH3CH2OH", "note": "As the precursor lands, a ligand already lets go of much of its hold on the metal, so its binding includes that, and its first barriers aren't those of the whole molecule. Whether a search finds such a form is partly chance, and can make similar precursors' binding differ by over 2 eV. The precursor's carbon has no sink in the model's main runs, so any that stays shuts the face, and limits the growth by assumption. A lack of deposition by the precursor alone, or a window's upper end, is therefore no sign that it's stable. In the other limit, if its carbon can also become graphite with no barrier, which may be too easy, the precursor alone first goes on depositing at 225 °C in rev-vdW-DF2. Only bare C atoms and chains become graphite, so any other fragments can jam the face, and delay that by over 100 K.", "rev-vdW-DF2": 0.0, "r²SCAN+rVV10": 0.0, "optB88-vdW": 0.0, "RPBE": 0.0}, {"member": "CH3OH", "note": "As the precursor lands, a ligand already lets go of much of its hold on the metal, so its binding includes that, and its first barriers aren't those of the whole molecule. Whether a search finds such a form is partly chance, and can make similar precursors' binding differ by over 2 eV. The precursor's carbon has no sink in the model's main runs, so any that stays shuts the face, and limits the growth by assumption. A lack of deposition by the precursor alone, or a window's upper end, is therefore no sign that it's stable. In the other limit, if its carbon can also become graphite with no barrier, which may be too easy, the precursor alone first goes on depositing at 225 °C in rev-vdW-DF2. Only bare C atoms and chains become graphite, so any other fragments can jam the face, and delay that by over 100 K. Near or below the simulated amounts of C*, DFT's layers rebuild the face or react, so their saturation is unsure, and a real face may go on reacting.", "rev-vdW-DF2": 0.0, "r²SCAN+rVV10": 0.0, "optB88-vdW": 0.0, "RPBE": 0.0}, {"member": "H2", "note": "As the precursor lands, a ligand already lets go of much of its hold on the metal, so its binding includes that, and its first barriers aren't those of the whole molecule. Whether a search finds such a form is partly chance, and can make similar precursors' binding differ by over 2 eV. The precursor's carbon has no sink in the model's main runs, so any that stays shuts the face, and limits the growth by assumption. A lack of deposition by the precursor alone, or a window's upper end, is therefore no sign that it's stable. In the other limit, if its carbon can also become graphite with no barrier, which may be too easy, the precursor alone first goes on depositing at 225 °C in rev-vdW-DF2. Only bare C atoms and chains become graphite, so any other fragments can jam the face, and delay that by over 100 K.", "rev-vdW-DF2": 0.0, "r²SCAN+rVV10": 0.0, "optB88-vdW": 0.0, "RPBE": 0.0}, {"member": "H2O", "note": "As the precursor lands, a ligand already lets go of much of its hold on the metal, so its binding includes that, and its first barriers aren't those of the whole molecule. Whether a search finds such a form is partly chance, and can make similar precursors' binding differ by over 2 eV. The precursor's carbon has no sink in the model's main runs, so any that stays shuts the face, and limits the growth by assumption. A lack of deposition by the precursor alone, or a window's upper end, is therefore no sign that it's stable. In the other limit, if its carbon can also become graphite with no barrier, which may be too easy, the precursor alone first goes on depositing at 225 °C in rev-vdW-DF2. Only bare C atoms and chains become graphite, so any other fragments can jam the face, and delay that by over 100 K. Near or below the simulated amounts of O*, DFT's layers rebuild the face or react, so their saturation is unsure, and a real face may go on reacting.", "rev-vdW-DF2": 0.0, "r²SCAN+rVV10": 0.0, "optB88-vdW": 0.0, "RPBE": 0.0}, {"member": "H2O2", "note": "With shared crowding, 0 K. The precursor's own deposition leaves 0 K of rev-vdW-DF2's window if its carbon can also become graphite with no barrier. At 400 °C rev-vdW-DF2 favours solid C after Mo(CH2CHCH2)4, by 0.46 eV an atom; and MoO2 after H2O2, by 1.44 eV an atom. The model keeps such atoms on top, for another dose to remove, so a real film may be less pure, or that solid. As the precursor lands, a ligand already lets go of much of its hold on the metal, so its binding includes that, and its first barriers aren't those of the whole molecule. Whether a search finds such a form is partly chance, and can make similar precursors' binding differ by over 2 eV. The precursor's carbon has no sink in the model's main runs, so any that stays shuts the face, and limits the growth by assumption. A lack of deposition by the precursor alone, or a window's upper end, is therefore no sign that it's stable. In the other limit, if its carbon can also become graphite with no barrier, which may be too easy, the precursor alone first goes on depositing at 225 °C in rev-vdW-DF2. Only bare C atoms and chains become graphite, so any other fragments can jam the face, and delay that by over 100 K. Near or below the simulated amounts of O*, DFT's layers rebuild the face or react, so their saturation is unsure, and a real face may go on reacting.", "rev-vdW-DF2": 25.0, "r²SCAN+rVV10": 0.0, "optB88-vdW": 25.0, "RPBE": 75.0}, {"member": "HCHO", "note": "As the precursor lands, a ligand already lets go of much of its hold on the metal, so its binding includes that, and its first barriers aren't those of the whole molecule. Whether a search finds such a form is partly chance, and can make similar precursors' binding differ by over 2 eV. The precursor's carbon has no sink in the model's main runs, so any that stays shuts the face, and limits the growth by assumption. A lack of deposition by the precursor alone, or a window's upper end, is therefore no sign that it's stable. In the other limit, if its carbon can also become graphite with no barrier, which may be too easy, the precursor alone first goes on depositing at 325 °C in rev-vdW-DF2. Only bare C atoms and chains become graphite, so any other fragments can jam the face, and delay that by over 100 K. In rev-vdW-DF2, r²SCAN+rVV10 and optB88-vdW the equations couldn't be integrated at some temperatures up to 400 °C, which count as giving no growth. Near or below the simulated amounts of O*, DFT's layers rebuild the face or react, so their saturation is unsure, and a real face may go on reacting.", "rev-vdW-DF2": 0.0, "r²SCAN+rVV10": 0.0, "optB88-vdW": 0.0, "RPBE": 0.0}, {"member": "HCOOH", "note": "With shared crowding, 0 K. The precursor's own deposition leaves 0 K of rev-vdW-DF2's window if its carbon can also become graphite with no barrier. At 400 °C rev-vdW-DF2 favours solid C after Mo(CH2CHCH2)4, by 0.47 eV an atom; and MoO2 after HCOOH, by 0.63 eV an atom. The model keeps such atoms on top, for another dose to remove, so a real film may be less pure, or that solid. As the precursor lands, a ligand already lets go of much of its hold on the metal, so its binding includes that, and its first barriers aren't those of the whole molecule. Whether a search finds such a form is partly chance, and can make similar precursors' binding differ by over 2 eV. The precursor's carbon has no sink in the model's main runs, so any that stays shuts the face, and limits the growth by assumption. A lack of deposition by the precursor alone, or a window's upper end, is therefore no sign that it's stable. In the other limit, if its carbon can also become graphite with no barrier, which may be too easy, the precursor alone first goes on depositing at 225 °C in rev-vdW-DF2. Only bare C atoms and chains become graphite, so any other fragments can jam the face, and delay that by over 100 K. At 375 °C in rev-vdW-DF2; 400 °C in optB88-vdW, where no growth is given, Mo starts to deposit within 200 more cycles, though perhaps not as the pure film. A functional was run so long at one temperature at most, so growth may start late at others too. Near or below the simulated amounts of O*, DFT's layers rebuild the face or react, so their saturation is unsure, and a real face may go on reacting.", "rev-vdW-DF2": 25.0, "r²SCAN+rVV10": 25.0, "optB88-vdW": 0.0, "RPBE": 50.0}, {"member": "HI and then H2", "note": "As the precursor lands, a ligand already lets go of much of its hold on the metal, so its binding includes that, and its first barriers aren't those of the whole molecule. Whether a search finds such a form is partly chance, and can make similar precursors' binding differ by over 2 eV. The precursor's carbon has no sink in the model's main runs, so any that stays shuts the face, and limits the growth by assumption. A lack of deposition by the precursor alone, or a window's upper end, is therefore no sign that it's stable. In the other limit, if its carbon can also become graphite with no barrier, which may be too easy, the precursor alone first goes on depositing at 225 °C in rev-vdW-DF2. Only bare C atoms and chains become graphite, so any other fragments can jam the face, and delay that by over 100 K.", "rev-vdW-DF2": 0.0, "r²SCAN+rVV10": 0.0, "optB88-vdW": 0.0, "RPBE": 0.0}, {"member": "N2H4", "note": "As the precursor lands, a ligand already lets go of much of its hold on the metal, so its binding includes that, and its first barriers aren't those of the whole molecule. Whether a search finds such a form is partly chance, and can make similar precursors' binding differ by over 2 eV. The precursor's carbon has no sink in the model's main runs, so any that stays shuts the face, and limits the growth by assumption. A lack of deposition by the precursor alone, or a window's upper end, is therefore no sign that it's stable. In the other limit, if its carbon can also become graphite with no barrier, which may be too easy, the precursor alone first goes on depositing at 225 °C in rev-vdW-DF2. Only bare C atoms and chains become graphite, so any other fragments can jam the face, and delay that by over 100 K. Near or below the simulated amounts of CN*, NH* and N*, DFT's layers rebuild the face or react, so their saturation is unsure, and a real face may go on reacting.", "rev-vdW-DF2": 0.0, "r²SCAN+rVV10": 0.0, "optB88-vdW": 0.0, "RPBE": 0.0}, {"member": "N2O", "note": "With shared crowding, 0 K. The precursor's own deposition leaves 0 K of rev-vdW-DF2's window if its carbon can also become graphite with no barrier. At 400 °C rev-vdW-DF2 favours solid C after Mo(CH2CHCH2)4, by 0.46 eV an atom; and MoO2 after N2O, by 1.63 eV an atom. The model keeps such atoms on top, for another dose to remove, so a real film may be less pure, or that solid. As the precursor lands, a ligand already lets go of much of its hold on the metal, so its binding includes that, and its first barriers aren't those of the whole molecule. Whether a search finds such a form is partly chance, and can make similar precursors' binding differ by over 2 eV. The precursor's carbon has no sink in the model's main runs, so any that stays shuts the face, and limits the growth by assumption. A lack of deposition by the precursor alone, or a window's upper end, is therefore no sign that it's stable. In the other limit, if its carbon can also become graphite with no barrier, which may be too easy, the precursor alone first goes on depositing at 225 °C in rev-vdW-DF2. Only bare C atoms and chains become graphite, so any other fragments can jam the face, and delay that by over 100 K. Near or below the simulated amounts of O*, DFT's layers rebuild the face or react, so their saturation is unsure, and a real face may go on reacting.", "rev-vdW-DF2": 25.0, "r²SCAN+rVV10": 0.0, "optB88-vdW": 25.0, "RPBE": 75.0}, {"member": "NH3", "note": "As the precursor lands, a ligand already lets go of much of its hold on the metal, so its binding includes that, and its first barriers aren't those of the whole molecule. Whether a search finds such a form is partly chance, and can make similar precursors' binding differ by over 2 eV. The precursor's carbon has no sink in the model's main runs, so any that stays shuts the face, and limits the growth by assumption. A lack of deposition by the precursor alone, or a window's upper end, is therefore no sign that it's stable. In the other limit, if its carbon can also become graphite with no barrier, which may be too easy, the precursor alone first goes on depositing at 225 °C in rev-vdW-DF2. Only bare C atoms and chains become graphite, so any other fragments can jam the face, and delay that by over 100 K.", "rev-vdW-DF2": 0.0, "r²SCAN+rVV10": 0.0, "optB88-vdW": 0.0, "RPBE": 0.0}, {"member": "NH3 and then H2", "note": "As the precursor lands, a ligand already lets go of much of its hold on the metal, so its binding includes that, and its first barriers aren't those of the whole molecule. Whether a search finds such a form is partly chance, and can make similar precursors' binding differ by over 2 eV. The precursor's carbon has no sink in the model's main runs, so any that stays shuts the face, and limits the growth by assumption. A lack of deposition by the precursor alone, or a window's upper end, is therefore no sign that it's stable. In the other limit, if its carbon can also become graphite with no barrier, which may be too easy, the precursor alone first goes on depositing at 225 °C in rev-vdW-DF2. Only bare C atoms and chains become graphite, so any other fragments can jam the face, and delay that by over 100 K.", "rev-vdW-DF2": 0.0, "r²SCAN+rVV10": 0.0, "optB88-vdW": 0.0, "RPBE": 0.0}, {"member": "O2", "note": "With shared crowding, 0 K. The precursor's own deposition leaves 0 K of rev-vdW-DF2's window if its carbon can also become graphite with no barrier. At 400 °C rev-vdW-DF2 favours solid C after Mo(CH2CHCH2)4, by 0.46 eV an atom; and MoO2 after O2, by 1.51 eV an atom. The model keeps such atoms on top, for another dose to remove, so a real film may be less pure, or that solid. With O2 or O3 alone, all 12 checked published processes of Co, Cu, Ni and W gave oxides, which can't grow in these cycles, so the growth of metallic Mo is probably false. As the precursor lands, a ligand already lets go of much of its hold on the metal, so its binding includes that, and its first barriers aren't those of the whole molecule. Whether a search finds such a form is partly chance, and can make similar precursors' binding differ by over 2 eV. The precursor's carbon has no sink in the model's main runs, so any that stays shuts the face, and limits the growth by assumption. A lack of deposition by the precursor alone, or a window's upper end, is therefore no sign that it's stable. In the other limit, if its carbon can also become graphite with no barrier, which may be too easy, the precursor alone first goes on depositing at 225 °C in rev-vdW-DF2. Only bare C atoms and chains become graphite, so any other fragments can jam the face, and delay that by over 100 K. Near or below the simulated amounts of O*, DFT's layers rebuild the face or react, so their saturation is unsure, and a real face may go on reacting.", "rev-vdW-DF2": 25.0, "r²SCAN+rVV10": 0.0, "optB88-vdW": 25.0, "RPBE": 75.0}, {"member": "O2 and then CH3OH", "note": "As the precursor lands, a ligand already lets go of much of its hold on the metal, so its binding includes that, and its first barriers aren't those of the whole molecule. Whether a search finds such a form is partly chance, and can make similar precursors' binding differ by over 2 eV. The precursor's carbon has no sink in the model's main runs, so any that stays shuts the face, and limits the growth by assumption. A lack of deposition by the precursor alone, or a window's upper end, is therefore no sign that it's stable. In the other limit, if its carbon can also become graphite with no barrier, which may be too easy, the precursor alone first goes on depositing at 225 °C in rev-vdW-DF2. Only bare C atoms and chains become graphite, so any other fragments can jam the face, and delay that by over 100 K. Near or below the simulated amounts of O*, DFT's layers rebuild the face or react, so their saturation is unsure, and a real face may go on reacting.", "rev-vdW-DF2": 0.0, "r²SCAN+rVV10": 0.0, "optB88-vdW": 0.0, "RPBE": 150.0}, {"member": "O2 and then H2", "note": "With shared crowding, 0 K. The precursor's own deposition leaves 0 K of rev-vdW-DF2's window if its carbon can also become graphite with no barrier. At 375 °C rev-vdW-DF2 favours solid C after Mo(CH2CHCH2)4, by 0.47 eV an atom; and MoO2 after O2, by 1.53 eV an atom; and MoO2 after H2, by 0.13 eV an atom. The model keeps such atoms on top, for another dose to remove, so a real film may be less pure, or that solid. As the precursor lands, a ligand already lets go of much of its hold on the metal, so its binding includes that, and its first barriers aren't those of the whole molecule. Whether a search finds such a form is partly chance, and can make similar precursors' binding differ by over 2 eV. The precursor's carbon has no sink in the model's main runs, so any that stays shuts the face, and limits the growth by assumption. A lack of deposition by the precursor alone, or a window's upper end, is therefore no sign that it's stable. In the other limit, if its carbon can also become graphite with no barrier, which may be too easy, the precursor alone first goes on depositing at 225 °C in rev-vdW-DF2. Only bare C atoms and chains become graphite, so any other fragments can jam the face, and delay that by over 100 K. Near or below the simulated amounts of O*, DFT's layers rebuild the face or react, so their saturation is unsure, and a real face may go on reacting.", "rev-vdW-DF2": 100.0, "r²SCAN+rVV10": 75.0, "optB88-vdW": 50.0, "RPBE": 100.0}, {"member": "O2 and then NH3", "note": "With shared crowding, 0 K. The precursor's own deposition leaves 0 K of rev-vdW-DF2's window if its carbon can also become graphite with no barrier. At 400 °C rev-vdW-DF2 favours solid C after Mo(CH2CHCH2)4, by 0.46 eV an atom; and MoO2 after O2, by 1.51 eV an atom; and MoO2 after NH3, by 1.24 eV an atom. The model keeps such atoms on top, for another dose to remove, so a real film may be less pure, or that solid. As the precursor lands, a ligand already lets go of much of its hold on the metal, so its binding includes that, and its first barriers aren't those of the whole molecule. Whether a search finds such a form is partly chance, and can make similar precursors' binding differ by over 2 eV. The precursor's carbon has no sink in the model's main runs, so any that stays shuts the face, and limits the growth by assumption. A lack of deposition by the precursor alone, or a window's upper end, is therefore no sign that it's stable. In the other limit, if its carbon can also become graphite with no barrier, which may be too easy, the precursor alone first goes on depositing at 225 °C in rev-vdW-DF2. Only bare C atoms and chains become graphite, so any other fragments can jam the face, and delay that by over 100 K. Near or below the simulated amounts of O*, DFT's layers rebuild the face or react, so their saturation is unsure, and a real face may go on reacting.", "rev-vdW-DF2": 25.0, "r²SCAN+rVV10": 0.0, "optB88-vdW": 25.0, "RPBE": 75.0}, {"member": "O3", "note": "With shared crowding, 0 K. The precursor's own deposition leaves 0 K of rev-vdW-DF2's window if its carbon can also become graphite with no barrier. At 400 °C rev-vdW-DF2 favours solid C after Mo(CH2CHCH2)4, by 0.46 eV an atom; and MoO2 after O3, by 1.65 eV an atom. The model keeps such atoms on top, for another dose to remove, so a real film may be less pure, or that solid. With O2 or O3 alone, all 12 checked published processes of Co, Cu, Ni and W gave oxides, which can't grow in these cycles, so the growth of metallic Mo is probably false. As the precursor lands, a ligand already lets go of much of its hold on the metal, so its binding includes that, and its first barriers aren't those of the whole molecule. Whether a search finds such a form is partly chance, and can make similar precursors' binding differ by over 2 eV. The precursor's carbon has no sink in the model's main runs, so any that stays shuts the face, and limits the growth by assumption. A lack of deposition by the precursor alone, or a window's upper end, is therefore no sign that it's stable. In the other limit, if its carbon can also become graphite with no barrier, which may be too easy, the precursor alone first goes on depositing at 225 °C in rev-vdW-DF2. Only bare C atoms and chains become graphite, so any other fragments can jam the face, and delay that by over 100 K. Near or below the simulated amounts of O*, DFT's layers rebuild the face or react, so their saturation is unsure, and a real face may go on reacting.", "rev-vdW-DF2": 25.0, "r²SCAN+rVV10": 0.0, "optB88-vdW": 25.0, "RPBE": 75.0}, {"member": "O3 and then H2", "note": "With shared crowding, 0 K. The precursor's own deposition leaves 0 K of rev-vdW-DF2's window if its carbon can also become graphite with no barrier. At 375 °C rev-vdW-DF2 favours solid C after Mo(CH2CHCH2)4, by 0.47 eV an atom; and MoO2 after O3, by 1.67 eV an atom; and MoO2 after H2, by 0.13 eV an atom. The model keeps such atoms on top, for another dose to remove, so a real film may be less pure, or that solid. As the precursor lands, a ligand already lets go of much of its hold on the metal, so its binding includes that, and its first barriers aren't those of the whole molecule. Whether a search finds such a form is partly chance, and can make similar precursors' binding differ by over 2 eV. The precursor's carbon has no sink in the model's main runs, so any that stays shuts the face, and limits the growth by assumption. A lack of deposition by the precursor alone, or a window's upper end, is therefore no sign that it's stable. In the other limit, if its carbon can also become graphite with no barrier, which may be too easy, the precursor alone first goes on depositing at 225 °C in rev-vdW-DF2. Only bare C atoms and chains become graphite, so any other fragments can jam the face, and delay that by over 100 K. Near or below the simulated amounts of O*, DFT's layers rebuild the face or react, so their saturation is unsure, and a real face may go on reacting.", "rev-vdW-DF2": 100.0, "r²SCAN+rVV10": 75.0, "optB88-vdW": 50.0, "RPBE": 100.0}, {"member": "chd", "note": "As the precursor lands, a ligand already lets go of much of its hold on the metal, so its binding includes that, and its first barriers aren't those of the whole molecule. Whether a search finds such a form is partly chance, and can make similar precursors' binding differ by over 2 eV. The precursor's carbon has no sink in the model's main runs, so any that stays shuts the face, and limits the growth by assumption. A lack of deposition by the precursor alone, or a window's upper end, is therefore no sign that it's stable. In the other limit, if its carbon can also become graphite with no barrier, which may be too easy, the precursor alone first goes on depositing at 225 °C in rev-vdW-DF2. Only bare C atoms and chains become graphite, so any other fragments can jam the face, and delay that by over 100 K. In r²SCAN+rVV10 the equations couldn't be integrated at some temperatures up to 400 °C, which count as giving no growth.", "rev-vdW-DF2": 0.0, "r²SCAN+rVV10": 0.0, "optB88-vdW": 0.0, "RPBE": 0.0}], "agreement": {"margin": 25.0, "all methods but RPBE": {"on_each_member's_sign": {"agree": 2, "disagree": 0, "too_close_to_tell": 21}, "on_each_pair's_order": {"agree": 32, "disagree": 0, "too_close_to_tell": 221}}, "all methods": {"on_each_member's_sign": {"agree": 2, "disagree": 0, "too_close_to_tell": 21}, "on_each_pair's_order": {"agree": 30, "disagree": 2, "too_close_to_tell": 221}}, "r²SCAN+rVV10 against rev-vdW-DF2": {"on_each_member's_sign": {"agree": 2, "disagree": 0, "too_close_to_tell": 21}, "on_each_pair's_order": {"agree": 42, "disagree": 0, "too_close_to_tell": 211}, "mean_difference": -7.61, "mean_absolute_difference_as_percent_of_the_mean_size": null, "mean_absolute_difference_in_changes_between_members_as_percent_of_their_mean_size": null}, "optB88-vdW against rev-vdW-DF2": {"on_each_member's_sign": {"agree": 2, "disagree": 0, "too_close_to_tell": 21}, "on_each_pair's_order": {"agree": 32, "disagree": 0, "too_close_to_tell": 221}, "mean_difference": -5.43, "mean_absolute_difference_as_percent_of_the_mean_size": null, "mean_absolute_difference_in_changes_between_members_as_percent_of_their_mean_size": null}, "RPBE against rev-vdW-DF2": {"on_each_member's_sign": {"agree": 2, "disagree": 0, "too_close_to_tell": 21}, "on_each_pair's_order": {"agree": 30, "disagree": 2, "too_close_to_tell": 221}, "mean_difference": 18.5, "mean_absolute_difference_as_percent_of_the_mean_size": null, "mean_absolute_difference_in_changes_between_members_as_percent_of_their_mean_size": null}}}]}